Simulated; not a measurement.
{"series": "Reactions of MoOCl4, by its Mo–Cl, at models of a dielectric's sites", "what_changes": "the site", "about": "These values are gathered from the members' own records, and the series may have further members that aren't given here. A pair of members is compared in the methods that have both. The methods disagree on it if two put it in opposite orders, each by more than any stated margin, and it's otherwise too close to tell if one is within that margin. Signs are counted likewise. A percentage is null where the mean size is within the margin. Agreement between methods doesn't show that they're right.", "quantities": [{"quantity": "the reaction's enthalpy at 298 K, in kJ/mol", "methods_and_checks": ["Single points in def2-TZVPD in PySCF, on ωB97X-D3(BJ) structures (or in a few cases ωB97X-V's) that the learned potential OrbMol-v2 proposed, with harmonic thermal terms. Each is one reaction of free molecules in the gas, which was listed by rule, and the pair may react faster in another way. Against measurements on small molecules, ωB97M-V missed three of our five marks. Its reaction enthalpies are off by 7 kJ/mol on average (8%) in 27 cases with no transition metal, which passed, and by 20 (24%) in 14 with one, which missed. Its 16 rates of abstraction are off threefold on average, which passed. Its 12 other rates are off twentyfold, and their changes between like cases by 106%, which missed. The worst are its only two of transition metals: Ti(NMe2)4 with NH3 is ten million times too slow, for no known reason, and Fe(CO)4 with H2, which changes spin, 20,000 times too fast. Its 20 activation energies are off by 7 kJ/mol (42%), which missed. In that order CCSD(T), which lacks that Ti case, is off by 6%, 16%, elevenfold, eightfold and 21%. Four more cases have no calculated rate. Nearly all the rates are of silanes and germanes, and none is of Mo, W, Ru, Rh or Ir, nor of an exchange between centres, a silylation, an addition to an oxo or a transfer of O. The second reactant is a small molecule that stands for one site of a surface, and its other groups only cap the bonds that would go on into the solid. It's free in the gas, so it lacks the solid's stiffness, crowding and neighbouring sites, and a cap that bends round and binds can set a value or a trend. Each molecule is taken as a monomer, though some dimerise, as many of Al's do. No site's model was checked against a measurement on a surface. So a small difference between two sites may be chance."], "members": [{"member": "a carbosilane ring of two Si (a low-k SiOCH, as cyclo[CH2SiH2CH2SiH2]), at its Si–C: MoOCl4 + cyclo[CH2SiH2CH2SiH2] → MoO(CH2SiH2CH2SiH2Cl)Cl3", "ωB97M-V": -116.0, "PW6B95-D3(BJ)": -105.8, "PBE0-D3(BJ)": -105.9, "r²SCAN-D4": -92.5}, {"member": "a fluoride (silica, as SiF(OSiH3)3), at its Si–F: MoOCl4 + SiF(OSiH3)3 → MoOCl3F + SiCl(OSiH3)3", "ωB97M-V": 33.5, "PW6B95-D3(BJ)": 43.9, "PBE0-D3(BJ)": 38.7, "r²SCAN-D4": 34.2}, {"member": "a geminal silanol (silica, as Si(OH)2(OSiH3)2), at its H–OSi(OH)(OSiH3)2: MoOCl4 + Si(OH)2(OSiH3)2 → MoO(OSi(OH)(OSiH3)2)Cl3 + HCl", "note": "In the product the new group has bent back and binds the metal again (Mo–O 2.52 Å, order 0.15), which lowers its enthalpy and entropy. A surface may not allow that, unless it's by a neighbouring group of the site itself.", "ωB97M-V": -43.2, "PW6B95-D3(BJ)": -41.5, "PBE0-D3(BJ)": -31.6, "r²SCAN-D4": -29.8}, {"member": "a hydride (silica, as SiH(OSiH3)3), at its H–Si(OSiH3)3: MoOCl4 + SiH(OSiH3)3 → MoO(Si(OSiH3)3)Cl3 + HCl", "note": "Its own record has doubts.", "ωB97M-V": 7.0, "PW6B95-D3(BJ)": 16.7, "PBE0-D3(BJ)": 21.0, "r²SCAN-D4": 50.9}, {"member": "a hydride (silica, as SiH(OSiH3)3), at its Si–H: MoOCl4 + SiH(OSiH3)3 → MoH(O)Cl3 + SiCl(OSiH3)3", "note": "Its own record has doubts.", "ωB97M-V": -65.3, "PW6B95-D3(BJ)": -46.1, "PBE0-D3(BJ)": -51.3, "r²SCAN-D4": -40.1}, {"member": "a hydroperoxide (silica, as Si(OOH)(OSiH3)3), at its H–OOSi(OSiH3)3: MoOCl4 + Si(OOH)(OSiH3)3 → MoO(OOSi(OSiH3)3)Cl3 + HCl", "note": "In the product the new group has bent back and binds the metal again (Mo–O 2.46 Å, order 0.17), which lowers its enthalpy and entropy. A surface may not allow that, unless it's by a neighbouring group of the site itself.", "ωB97M-V": -35.8, "PW6B95-D3(BJ)": -38.5, "PBE0-D3(BJ)": -31.5, "r²SCAN-D4": -34.7}, {"member": "a lone silanol (silica, as Si(OH)(OSiH3)3), at its H–OSi(OSiH3)3: MoOCl4 + Si(OH)(OSiH3)3 → MoO(OSi(OSiH3)3)Cl3 + HCl", "note": "In the product the new group has bent back and binds the metal again (Mo–O 2.53 Å, order 0.15), which lowers its enthalpy and entropy. A surface may not allow that, unless it's by a neighbouring group of the site itself.", "ωB97M-V": -43.8, "PW6B95-D3(BJ)": -43.5, "PBE0-D3(BJ)": -32.3, "r²SCAN-D4": -28.6}, {"member": "a lone silanol (silica, as Si(OH)(OSiH3)3), at its Si–OH: MoOCl4 + Si(OH)(OSiH3)3 → MoO(OH)Cl3 + SiCl(OSiH3)3", "ωB97M-V": 10.9, "PW6B95-D3(BJ)": 20.3, "PBE0-D3(BJ)": 16.3, "r²SCAN-D4": 16.7}, {"member": "a lone silanol, in its smallest model (silica, as SiH3OH), at its H–OSiH3: MoOCl4 + SiH3OH → MoO(OSiH3)Cl3 + HCl", "ωB97M-V": -26.5, "PW6B95-D3(BJ)": -18.9, "PBE0-D3(BJ)": -18.1, "r²SCAN-D4": -20.1}, {"member": "a methoxy group (silica, as Si(OCH3)(OSiH3)3), at its C–OSi(OSiH3)3: MoOCl4 + Si(OCH3)(OSiH3)3 → MoO(OSi(OSiH3)3)Cl3 + CH3Cl", "note": "In the product the new group has bent back and binds the metal again (Mo–O 2.53 Å, order 0.15), which lowers its enthalpy and entropy. A surface may not allow that, unless it's by a neighbouring group of the site itself.", "ωB97M-V": -65.7, "PW6B95-D3(BJ)": -66.1, "PBE0-D3(BJ)": -56.2, "r²SCAN-D4": -51.5}, {"member": "a methoxy group (silica, as Si(OCH3)(OSiH3)3), at its Si–OCH3: MoOCl4 + Si(OCH3)(OSiH3)3 → MoO(CH3O)Cl3 + SiCl(OSiH3)3", "ωB97M-V": -22.8, "PW6B95-D3(BJ)": -16.7, "PBE0-D3(BJ)": -20.5, "r²SCAN-D4": -21.1}, {"member": "a methyl (a low-k SiOCH, as Si(CH3)(OSiH3)3), at its Si–CH3: MoOCl4 + Si(CH3)(OSiH3)3 → MoO(CH3)Cl3 + SiCl(OSiH3)3", "ωB97M-V": -11.1, "PW6B95-D3(BJ)": 1.7, "PBE0-D3(BJ)": 0.5, "r²SCAN-D4": 7.7}, {"member": "a pair of neighbouring silanols (silica, as HOSiH2OSiH2OH), at its H–OSiH2OSiH2OH: MoOCl4 + HOSiH2OSiH2OH → MoO(OSiH2OSiH2OH)Cl3 + HCl", "note": "In the product the new group has bent back and binds the metal again (Mo–O 2.48 Å, order 0.22), which lowers its enthalpy and entropy. A surface may not allow that, unless it's by a neighbouring group of the site itself.", "ωB97M-V": -66.1, "PW6B95-D3(BJ)": -60.5, "PBE0-D3(BJ)": -51.9, "r²SCAN-D4": -53.7}, {"member": "a phenolic hydroxyl (an oxidised carbon mask, or a resist, as C6H5OH), at its H–OC6H5: MoOCl4 + C6H5OH → MoO(OC6H5)Cl3 + HCl", "ωB97M-V": -34.9, "PW6B95-D3(BJ)": -37.0, "PBE0-D3(BJ)": -35.2, "r²SCAN-D4": -40.6}, {"member": "a silanol beside a fluoride (silica, as SiF(OH)(OSiH3)2), at its H–OSiF(OSiH3)2: MoOCl4 + SiF(OH)(OSiH3)2 → MoO(OSiF(OSiH3)2)Cl3 + HCl", "ωB97M-V": -27.0, "PW6B95-D3(BJ)": -23.9, "PBE0-D3(BJ)": -16.1, "r²SCAN-D4": -14.8}, {"member": "a silanol beside a methyl (a low-k SiOCH, as Si(OH)(CH3)(OSiH3)2), at its H–OSi(CH3)(OSiH3)2: MoOCl4 + Si(OH)(CH3)(OSiH3)2 → MoO(OSi(CH3)(OSiH3)2)Cl3 + HCl", "note": "In the product the new group has bent back and binds the metal again (Mo–O 2.54 Å, order 0.16), which lowers its enthalpy and entropy. A surface may not allow that, unless it's by a neighbouring group of the site itself.", "ωB97M-V": -48.4, "PW6B95-D3(BJ)": -46.7, "PBE0-D3(BJ)": -36.1, "r²SCAN-D4": -33.2}, {"member": "a silanone, which is an Si=O (silica, as Si(O)(OSiH3)2), at its Si–O: MoOCl4 + Si(O)(OSiH3)2 → MoO(OSiCl(OSiH3)2)Cl3", "note": "In the product the new group has bent back and binds the metal again (Mo–Cl 3.18 Å, order 0.17), which lowers its enthalpy and entropy. A surface may not allow that, unless it's by a neighbouring group of the site itself.", "ωB97M-V": -311.6, "PW6B95-D3(BJ)": -306.7, "PBE0-D3(BJ)": -307.7, "r²SCAN-D4": -299.7}, {"member": "a siloxane ring of four Si (silica, as cyclo[OSiH2OSiH2OSiH2OSiH2]), at its Si–O: MoOCl4 + cyclo[OSiH2OSiH2OSiH2OSiH2] → MoO(OSiH2OSiH2OSiH2OSiH2Cl)Cl3", "note": "In the product the new group has bent back and binds the metal again (Mo–O 2.59 Å, order 0.15), which lowers its enthalpy and entropy. A surface may not allow that, unless it's by a neighbouring group of the site itself.", "ωB97M-V": -42.4, "PW6B95-D3(BJ)": -44.3, "PBE0-D3(BJ)": -33.9, "r²SCAN-D4": -26.3}, {"member": "a siloxane ring of three Si (silica, as cyclo[OSiH2OSiH2OSiH2]), at its Si–O: MoOCl4 + cyclo[OSiH2OSiH2OSiH2] → MoO(OSiH2OSiH2OSiH2Cl)Cl3", "note": "In the product the new group has bent back and binds the metal again (Mo–O 2.62 Å, order 0.14), which lowers its enthalpy and entropy. A surface may not allow that, unless it's by a neighbouring group of the site itself.", "ωB97M-V": -49.7, "PW6B95-D3(BJ)": -47.6, "PBE0-D3(BJ)": -43.3, "r²SCAN-D4": -37.5}, {"member": "a siloxane ring of two Si (silica, as cyclo[OSiH2OSiH2]), at its Si–O: MoOCl4 + cyclo[OSiH2OSiH2] → MoO(OSiH2OSiH2Cl)Cl3", "note": "In the product the new group has bent back and binds the metal again (Mo–Cl 3.16 Å, order 0.20), which lowers its enthalpy and entropy. A surface may not allow that, unless it's by a neighbouring group of the site itself. Its own record has other doubts.", "ωB97M-V": -156.0, "PW6B95-D3(BJ)": -150.4, "PBE0-D3(BJ)": -150.2, "r²SCAN-D4": -148.1}, {"member": "a twofold Si, which is a silylene (silica, as SiH3OSiOSiH3): MoOCl4 + SiH3OSiOSiH3 → MoO(SiCl(OSiH3)2)Cl3", "note": "Its own record has doubts.", "ωB97M-V": -225.4, "PW6B95-D3(BJ)": -219.4, "PBE0-D3(BJ)": -228.5, "r²SCAN-D4": -212.7}, {"member": "an E′ centre, which is a threefold Si with an unpaired electron (silica, as Si(OSiH3)3): MoOCl4 + Si(OSiH3)3 → MoOCl3 + SiCl(OSiH3)3", "ωB97M-V": -330.4, "PW6B95-D3(BJ)": -295.6, "PBE0-D3(BJ)": -289.0, "r²SCAN-D4": -255.2}, {"member": "an amino group on oxide (silicon oxynitride, as Si(NH2)(OSiH3)3), at its H–NHSi(OSiH3)3: MoOCl4 + Si(NH2)(OSiH3)3 → MoO(NHSi(OSiH3)3)Cl3 + HCl", "note": "In the product the new group has bent back and binds the metal again (Mo–O 2.48 Å, order 0.16), which lowers its enthalpy and entropy. A surface may not allow that, unless it's by a neighbouring group of the site itself.", "ωB97M-V": -29.6, "PW6B95-D3(BJ)": -28.2, "PBE0-D3(BJ)": -18.2, "r²SCAN-D4": -5.7}, {"member": "an amino group on oxide (silicon oxynitride, as Si(NH2)(OSiH3)3), at its Si–NH2: MoOCl4 + Si(NH2)(OSiH3)3 → MoO(NH2)Cl3 + SiCl(OSiH3)3", "ωB97M-V": -16.3, "PW6B95-D3(BJ)": -7.5, "PBE0-D3(BJ)": -9.8, "r²SCAN-D4": -5.0}, {"member": "an oxygen vacancy, which is an Si–Si bond (silica, as Si(OH)3(Si(OH)3)), at its Si–Si(OH)3: MoOCl4 + Si(OH)3(Si(OH)3) → MoO(Si(OH)3)Cl3 + SiCl(OH)3", "note": "Its own record has doubts.", "ωB97M-V": -117.5, "PW6B95-D3(BJ)": -95.1, "PBE0-D3(BJ)": -88.9, "r²SCAN-D4": -72.9}, {"member": "boron's hydroxyl (silica, as B(OH)(OSiH3)2), at its H–OB(OSiH3)2: MoOCl4 + B(OH)(OSiH3)2 → MoO(OB(OSiH3)2)Cl3 + HCl", "ωB97M-V": -14.1, "PW6B95-D3(BJ)": -7.3, "PBE0-D3(BJ)": -3.4, "r²SCAN-D4": -5.9}], "agreement": {"margin": 4.0, "all methods": {"on_each_member's_sign": {"agree": 24, "disagree": 1, "too_close_to_tell": 1}, "on_each_pair's_order": {"agree": 284, "disagree": 14, "too_close_to_tell": 27}}, "PW6B95-D3(BJ) against ωB97M-V": {"on_each_member's_sign": {"agree": 25, "disagree": 0, "too_close_to_tell": 1}, "on_each_pair's_order": {"agree": 300, "disagree": 1, "too_close_to_tell": 24}, "mean_difference": 7.06, "mean_absolute_difference_as_percent_of_the_mean_size": 10.1, "mean_absolute_difference_in_changes_between_members_as_percent_of_their_mean_size": 9.6}, "PBE0-D3(BJ) against ωB97M-V": {"on_each_member's_sign": {"agree": 24, "disagree": 0, "too_close_to_tell": 2}, "on_each_pair's_order": {"agree": 297, "disagree": 2, "too_close_to_tell": 26}, "mean_difference": 10.2, "mean_absolute_difference_as_percent_of_the_mean_size": 13.9, "mean_absolute_difference_in_changes_between_members_as_percent_of_their_mean_size": 9.4}, "r²SCAN-D4 against ωB97M-V": {"on_each_member's_sign": {"agree": 25, "disagree": 1}, "on_each_pair's_order": {"agree": 290, "disagree": 11, "too_close_to_tell": 24}, "mean_difference": 16.5, "mean_absolute_difference_as_percent_of_the_mean_size": 22.5, "mean_absolute_difference_in_changes_between_members_as_percent_of_their_mean_size": 18.1}}}, {"quantity": "the enthalpy of the fastest path's highest saddle over the free reactants at 298 K, in kJ/mol", "methods_and_checks": ["Single points in def2-TZVPD in PySCF, on ωB97X-D3(BJ) structures (or in a few cases ωB97X-V's) that the learned potential OrbMol-v2 proposed, with harmonic thermal terms. Each is one reaction of free molecules in the gas, which was listed by rule, and the pair may react faster in another way. Against measurements on small molecules, ωB97M-V missed three of our five marks. Its reaction enthalpies are off by 7 kJ/mol on average (8%) in 27 cases with no transition metal, which passed, and by 20 (24%) in 14 with one, which missed. Its 16 rates of abstraction are off threefold on average, which passed. Its 12 other rates are off twentyfold, and their changes between like cases by 106%, which missed. The worst are its only two of transition metals: Ti(NMe2)4 with NH3 is ten million times too slow, for no known reason, and Fe(CO)4 with H2, which changes spin, 20,000 times too fast. Its 20 activation energies are off by 7 kJ/mol (42%), which missed. In that order CCSD(T), which lacks that Ti case, is off by 6%, 16%, elevenfold, eightfold and 21%. Four more cases have no calculated rate. Nearly all the rates are of silanes and germanes, and none is of Mo, W, Ru, Rh or Ir, nor of an exchange between centres, a silylation, an addition to an oxo or a transfer of O. The second reactant is a small molecule that stands for one site of a surface, and its other groups only cap the bonds that would go on into the solid. It's free in the gas, so it lacks the solid's stiffness, crowding and neighbouring sites, and a cap that bends round and binds can set a value or a trend. Each molecule is taken as a monomer, though some dimerise, as many of Al's do. No site's model was checked against a measurement on a surface. So a small difference between two sites may be chance."]}]}